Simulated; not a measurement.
{"formula": "NaPbTaO5", "space_group": "C2/c", "property": "band gap", "method": {"name": "HSE06, without phonons or spin–orbit coupling, but for the values that name the coupling", "program": "dft", "known_error": "In our tests on 25 oxides of early transition metals to which it gave 2 to 4 eV, HSE06 missed the measured gap, mostly an edge of absorption, by 0.4 eV on average, and was usually too wide."}, "notes": ["The change that spin–orbit coupling makes to the gap is from HSE06 made self-consistent with it.", "Coordinates of k are in the reciprocal axes of the conventional cell."], "values": {"band_gap_eV": 2.61, "gap_type": "direct", "valence_top_at": "Γ", "conduction_bottom_at": "Γ", "least_direct_gap_eV": 2.61, "band_gap_with_spin_orbit_eV": 2.64, "least_direct_gap_with_spin_orbit_eV": 2.64}, "structure": {"cell": {"a": 6.873, "b": 9.724, "c": 7.591, "beta": 112.55}, "sites": [["Na", "4e", 0, 0.3062, 0.25], ["Pb", "4e", 0, 0.6969, 0.25], ["Ta", "4a", 0, 0, 0], ["O", "4e", 0, 0.055, 0.25], ["O", "8f", 0.1287, 0.1834, 0.5996], ["O", "8f", 0.2144, 0.427, 0.9482]], "relaxed_in": "r²SCAN", "starting_structure": "a guess, made by putting other elements into a known structure and scaling its cell"}, "ground_state": {"method": "r²SCAN", "program": "dft", "energy_above_hull_meV_per_atom": 149, "band_gap_eV": 1.62, "band_gap_with_spin_orbit_eV": 1.65, "magnetic_order": "none"}, "notes_on_the_results": {"notes": ["The valence bands are as high at a point near k = (0.26, 0, −0.22), to within 0.01 eV."]}, "run_times": {"this_property": ["HSE06 single point with band energies, 2 runs (16 atoms): 6 s (18 k-points, bands at 1 k-point) and 11 s (45 k-points, bands at 6 k-points) on 16 vCPUs (AMD EPYC).", "HSE06+SOC single point with band energies (16 atoms, 18 k-points, bands at 1 k-point): 2.0 min on 16 vCPUs (Intel Xeon).", "Together these used 37 vCPU-minutes."]}}